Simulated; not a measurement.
{"formula": "CsGeON", "space_group": "Pca2_1", "property": "orbital make-up of the electronic states", "method": {"name": "r²SCAN, with Löwdin's projections of the states", "program": "our DFT code", "known_error": "In our tests on 61 crystals, our DFT code and VASP agreed within 0.05 eV on a centre and 1 point on a share nine times in ten, but another choice of orbitals often changes a share by 10 to 60% of itself, and typically moves a centre by 0.1 eV, or by 0.3 for an early metal's d and 0.7 for a metal's p."}, "notes": ["Our DFT code projects the states on free atoms' orbitals, made orthogonal by Löwdin's method, and our own script averages over energy, so counts and shares are approximate.", "A shell's centre is the mean energy of the middle 80% of its filled states, over all its element's atoms, and its marks are the means around their 10% and 90% points. Its count includes its share of the bonds, so a formally empty shell has one too.", "What a shell has below the lowest energy that is counted, as in the 2s bands of N, O and F, is left out, so its count can be short.", "Energies are from the valence-band top, and states are counted down to −12 eV, or −17 for Cs 5p and Ge 4s. A shell may have gaps between its marks, so its centre is a mean and needn't be a level. Weight in a distant band can pull a mark far out, and the centre too.", "The shares of the highest filled and the lowest empty state are means over any states that are degenerate with them. Those within 0.3 eV can differ, since a flatter band nearby can outweigh that state.", "The empty d shell of Cs isn't projected on, so the other atoms' shares take in part of that weight.", "These states are calculated without spin–orbit coupling, which would split Cs 5p.", "The remaining notes are on the crystal's structure and ground state.", "The gap in r²SCAN is typically 20 to 30% too narrow, by our tests."], "caution": "Some of these results are doubtful; see the notes after them.", "values": {"filled_shells": {"Cs 5p": {"electrons_per_atom": 5.9, "centre_eV": -7.59, "lower_mark_eV": -8.4, "upper_mark_eV": -6.7}, "Ge 4s": {"electrons_per_atom": 0.7, "centre_eV": -8.17, "lower_mark_eV": -15.0, "upper_mark_eV": -4.9}, "Ge 4p": {"electrons_per_atom": 1.2, "centre_eV": -3.87, "lower_mark_eV": -6.9, "upper_mark_eV": -1.9}, "O 2p": {"electrons_per_atom": 5.2, "centre_eV": -1.51, "lower_mark_eV": -4.4, "upper_mark_eV": -0.4}, "N 2p": {"electrons_per_atom": 4.4, "centre_eV": -2.85, "lower_mark_eV": -7.3, "upper_mark_eV": -0.3}}, "shares_within_0.3_eV_of_the_valence_band_top_percent": {"N 2p": 59, "O 2p": 36, "Ge 4p": 1, "the rest": 4}, "shares_within_0.3_eV_of_the_conduction_band_bottom_percent": {"Ge 4s": 22, "O 2p": 6, "N 2p": 3, "Ge 4p": 2, "the rest": 67}, "shares_of_the_highest_filled_state_percent": {"N 2p": 69, "O 2p": 27, "the rest": 4}, "shares_of_the_lowest_empty_state_percent": {"Ge 4s": 21, "O 2p": 5, "Ge 4p": 2, "N 2p": 1, "the rest": 71}}, "structure": {"cell": {"a": 5.871, "b": 9.493, "c": 5.325}, "sites": [["Cs", "4a", 0.0292, 0.1525, 0], ["Ge", "4a", 0.0958, 0.5762, 0.0309], ["O", "4a", 0.0427, 0.7553, 0.9987], ["N", "4a", 0.1285, 0.5304, 0.3726]], "relaxed_in": "r²SCAN", "starting_structure": "a guess, made by putting other elements into another crystal's structure, and relaxing or resizing it with learned potentials"}, "ground_state": {"method": "r²SCAN", "program": "our DFT code", "energy_above_hull_meV_per_atom": 0, "magnetic_order": "none"}, "notes_on_the_results": {"notes": ["The highest energy at which Cs 5p holds most of the states is −6.79 eV, with no empty range between that and the next filled states.", "The rest of the states lies in shells that aren't named, such as most elements' outer s, or in no orbital, as between the atoms. At the conduction-band bottom it is so large that the named shells are a poor description. Most metals' empty p shells aren't projected on, so their neighbours' counts and shares take in part of that weight."]}, "run_times": {"this_property": ["Our DFT code, r²SCAN single point with density of states (16 atoms, 75 k-points, 660-point k-mesh for the density of states): 64 s on 16 vCPUs (Intel Xeon)."]}}